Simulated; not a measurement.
{"formula": "CaScIn2", "space_group": "P4/mmm", "property": "orbital make-up of the electronic states", "method": {"name": "r²SCAN, with Löwdin's projections of the states", "program": "our DFT code", "known_error": "In our tests on 61 crystals, our DFT code and VASP agreed within 0.05 eV on a centre and 1 point on a share nine times in ten, but another choice of orbitals often changes a share by 10 to 60% of itself, and typically moves a centre by 0.1 eV, or by 0.3 for an early metal's d and 0.7 for a metal's p."}, "notes": ["Our DFT code projects the states on free atoms' orbitals, made orthogonal by Löwdin's method, and our own script averages over energy, so counts and shares are approximate.", "A shell's centre is the mean energy of the middle 80% of its filled states, over all its element's atoms, and its marks are the means around their 10% and 90% points. Its count includes its share of the bonds, so a formally empty shell has one too.", "Energies are from the Fermi level, and states are counted down to −17 eV. A shell may have gaps between its marks, so its centre is a mean and needn't be a level. Weight in a distant band can pull a mark far out, and the centre too.", "Densities of states are of both spins, and are converged to about 5%, except beside narrow peaks and in dips. Those at the Fermi level are averaged over about 0.1 eV, so beside a steep edge they take in its tail.", "The rest of the states lies in shells that aren't named, such as most elements' outer s, or in no orbital, as between the atoms. Most metals' empty p shells aren't projected on, so their neighbours' counts and shares take in part of that weight.", "The empty d shell of Ca is projected on for the shares, and not for the counts.", "The d shells of Ca and Sc are wide enough to take in part of the neighbours' states, so their weight in the filled states and at the Fermi level can be too high.", "These states are calculated without spin–orbit coupling, which would split In 5p."], "values": {"filled_shells": {"Sc 3d": {"electrons_per_atom": 1.8, "centre_eV": -1.4, "lower_mark_eV": -4.5, "upper_mark_eV": -0.3}, "In 5s": {"electrons_per_atom": 1.3, "centre_eV": -5.57, "lower_mark_eV": -7.5, "upper_mark_eV": -2.6}, "In 5p": {"electrons_per_atom": 2.6, "centre_eV": -2.08, "lower_mark_eV": -5.5, "upper_mark_eV": -0.6}}, "states_at_the_fermi_level_per_eV_per_atom": 0.29, "mean_states_per_eV_per_atom_in_ranges_from_the_fermi_level": {"−1.5 to 0 eV": 0.6, "−0.3 to 0 eV": 0.36, "0 to 0.3 eV": 0.35, "0 to 1.5 eV": 0.89}, "shares_at_the_fermi_level_percent": {"Sc 3d": 38, "In 5p": 36, "Ca 3d": 17, "In 5s": 5, "the rest": 4}, "states_at_the_fermi_level_per_eV_per_atom_of_its_element": {"Sc 3d": 0.44, "Ca 3d": 0.2, "In 5s": 0.031, "In 5p": 0.21}}, "structure": {"cell": {"a": 4.727, "c": 4.427}, "sites": [["Sc", "1a", 0, 0, 0], ["Ca", "1c", 0.5, 0.5, 0], ["In", "2e", 0, 0.5, 0.5]], "relaxed_in": "r²SCAN", "starting_structure": "a guess, made by putting other elements into a known structure and scaling its cell"}, "ground_state": {"method": "r²SCAN", "program": "our DFT code", "energy_above_hull_meV_per_atom": 83, "magnetic_order": "none"}, "notes_on_the_results": {"notes": ["Within 1.5 eV of the Fermi level the density of states, per eV and atom and averaged over about 0.1 eV, is highest (1.31) at +0.95 eV. Within 1.5 eV of the Fermi level it is lowest (0.29) at the Fermi level."]}, "run_times": {"this_property": ["Our DFT code, r²SCAN single point with density of states, 2 runs (4 atoms, 8×8×8 k-mesh, 2,940-point k-mesh for the density of states): 18 to 19 s each on 4 vCPUs (AMD EPYC).", "Of these, the runs added for the analysis of the shells (methods run: r²SCAN) used 76 vCPU-seconds.", "Of these, the runs added for the analysis of the Fermi level (methods run: r²SCAN) used 72 vCPU-seconds.", "A calculation may also rest on runs that weren't added for it."]}}